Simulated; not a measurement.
{"formula": "RaPtCl5", "space_group": "C2/c", "property": "a calculation that gave no result", "of": {"calculation": "an absorption spectrum", "settings": {"gap": "HSE06", "wavelength": 589, "thickness": 500}}, "method": {"name": "an absorption spectrum, for the crystal as relaxed in r²SCAN+rVV10", "program": "dft"}, "notes": ["The remaining notes are on the crystal's structure and ground state.", "Nearly all the compounds of Ra from which the hull is built are copies of like elements' compounds, so a missing competing phase is likelier than usual.", "The ground state leaves out spin–orbit coupling, which may narrow its gap.", "r²SCAN+rVV10 can choose the wrong magnetic order, or give one to a crystal that really has none."], "caution": "The crystal's structure or ground state is in some doubt; see the notes after the results.", "structure": {"cell": {"a": 11.416, "b": 6.651, "c": 10.468, "beta": 115.52}, "sites": [["Ra", "4e", 0, 0.4973, 0.25], ["Pt", "4a", 0, 0, 0], ["Cl", "4e", 0, 0.9886, 0.25], ["Cl", "8f", 0.1334, 0.2802, 0.5578], ["Cl", "8f", 0.1748, 0.2164, 0.1002]], "relaxed_in": "r²SCAN+rVV10", "starting_structure": "a guess, made by putting other elements into another crystal's structure, with its cell estimated from like compounds, by learned potentials and a fit to DFT's volumes"}, "ground_state": {"method": "r²SCAN+rVV10", "program": "dft", "energy_above_hull_meV_per_atom": 3, "magnetic_order": "antiferromagnetic"}, "notes_on_the_results": {"notes": ["It was stopped before it finished.", "The remaining notes are on the crystal's structure and ground state.", "The crystal's strongest bonds, judged by their lengths, formed layers before its relaxation, and now form a three-dimensional network.", "In r²SCAN+rVV10, a gap as narrow as this crystal's is often half the real one, or less."]}, "run_times": {"this_calculation": ["r²SCAN+rVV10 single point with independent-particle optics, unfinished (28 atoms, 144 k-points, 170 empty bands, spin-polarised): 5.0 h on 16 vCPUs (Intel Xeon)."]}}